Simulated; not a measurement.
{"material": "Pm-3m TlCl(110) on Pnma SrTa₂O₆(100)", "family": "junctions of semiconductors and insulators", "design": {"substrate": "SrTa2O6", "film": "TlCl", "fit": 1}, "method": "One abrupt interface between two stoichiometric slabs in vacuum, at 0 K, with the film strained to the substrate. Indices are on the axes of each space group's standard setting. Each crystal was relaxed beforehand in r²SCAN+rVV10 in VASP. The learned potential PET-MAD ranked its faces and endings, and with D3 chose the arrangement, and but for magnetic metals and some other magnets set the film's thinning and inner displacements and each slab's far face, which DFT holds as they are. r²SCAN+rVV10 in our DFT code (PAW, 480 eV, dipole correction) relaxed up to 6 Å on each side of the interface, and the same atoms of each slab alone, for up to three pairs of endings. The values are those of the pair with the highest work of separation less the cost of its two cuts, which is the potential's less what the bare slabs gain in DFT. Band edges are those of the unstrained bulk crystals in HSE06, plus any spin–orbit shift, lined up by the atoms' potentials in each slab's middle, and followed to the interface along any field there. The spin–orbit shifts of TlCl are HSE06's own, on that build. They're how far the whole zone's edges move, against the mean potential, when the coupling is turned on. The spin–orbit shifts of SrTa₂O₆ are from r²SCAN in VASP.", "check_against_measurements": {"summary": "The valence offsets were compared with published measurements on 103 pairs, whatever face was measured, and the conduction offsets on 40, many of them derived from measured gaps. They were 0.91 and 0.93 eV off (root mean square). Half of the valence offsets were within 0.38 eV, but 19 missed by over 1 eV, and the worst by 3.9 eV. Sorted afterwards, those with a face that is said to be made neutral by a partly filled plane, or with a warning of a field, did no better than predicting no change, and those with a gap of over 6 eV were about 1.2 eV off. The work and the dipole are unchecked. About a fifth of the library was added after this comparison: most of its magnets, ordered alloys and semimetals, every crystal of over 24 atoms, and those with Pr, Nd or a noble gas.", "properties": {"valence offset": {"bar": "missed, with a mean error in a change of 0.92 eV, against a bar of 0.35 and 1.76 for predicting no change", "least_change_taken_as_resolved": "0.95 eV"}, "conduction offset": {"bar": "missed, with a mean error in a change of 0.70 eV, against a bar of 0.35 and 1.42 for predicting no change", "least_change_taken_as_resolved": "0.95 eV"}}}, "warnings": ["Only those faces of SrTa₂O₆ that have small cells were tried, so it may have one of lower energy.", "Nothing tests how far the two crystals would react in time, or whether this interface could be grown. Other faces, endings or oxygen contents can give very different values."], "caution": "Some of these results are doubtful; see the notes after them.", "substrate": {"formula": "SrTa2O6", "space_group": "Pnma", "lattice_lengths_A": [11.004, 7.622, 5.608], "face": "(100)", "cells_in_the_ending": 1, "outer_planes_before_relaxing": "SrO₂, Ta₂O₂ at 1.3 Å, O₂ at 2.1 Å, O₂ at 2.9 Å", "on_the_relaxed_bare_face": "each element's outermost atom lies at a depth of 0.0 Å for O, 0.4 Å for Sr and 1.6 Å for Ta", "hse06_gap_eV": 4.8, "r2scan_rvv10_gap_without_spin_orbit_coupling_eV": 3.81, "spin_orbit_coupling_included": true, "bare_ionisation_energy_eV": 7.84, "bare_electron_affinity_eV": 3.03}, "film": {"formula": "TlCl", "space_group": "Pm-3m", "lattice_lengths_A": [3.796, 3.796, 3.796], "face": "(110)", "cells_in_the_ending": 1, "outer_planes_before_relaxing": "TlCl, TlCl at 2.7 Å", "on_the_relaxed_bare_face": "each element's outermost atom lies at a depth of 0.0 Å for Tl and 0.0 Å for Cl", "note": "The lattice lengths are the unstrained crystal's, and the bare levels the strained film's.", "hse06_gap_eV": 2.22, "r2scan_rvv10_gap_without_spin_orbit_coupling_eV": 2.37, "spin_orbit_coupling_included": true, "bare_ionisation_energy_eV": 6.02, "bare_electron_affinity_eV": 3.8}, "fit": "2 cells of TlCl(110) on 1 of SrTa₂O₆(100), with [1-10] along [001], in 42.7 Å² and 100 atoms; the film is strained by +4.5% and +0.4% in the plane and −1.9% along its normal", "values": {"valence_offset_eV": 1.54, "conduction_offset_eV": -1.05, "work_of_separation_J_per_m2": 0.91, "shortest_distance_across_A": 2.5, "interface_dipole_eV": -0.28, "alignment": "straddling (type I), with the lower conduction edge in TlCl and the higher valence edge in TlCl"}, "standard_errors": {}, "definitions": {"valence_offset_eV": "The film's valence edge less the substrate's.", "conduction_offset_eV": "The film's conduction edge less the substrate's.", "work_of_separation_J_per_m2": "The energy to part the interface into two relaxed slabs, with the film still strained.", "shortest_distance_across_A": "The shortest distance between an atom of the substrate and one of the film.", "interface_dipole_eV": "How far joining raises the film's levels against the substrate's, from where a common vacuum level puts them."}, "search": ["the learned potential PET-MAD, with D3's dispersion, relaxed 32 placings, and has a work of separation of 0.91 J/m² for this one", "SrTa₂O₆ ends, before relaxing and in one cell of its face, in SrO₂, Ta₂O₂ at 1.3 Å, O₂ at 2.1 Å, O₂ at 2.9 Å", "TlCl ends, before relaxing and in one cell of its face, in TlCl, TlCl at 2.7 Å"], "other_endings": [], "bonding": "shortest distance across 2.50 Å (Tl–O, the film's atom first); contacts within 1.17 times their covalent radii and 0.7 Å of both atoms' shortest: Cl–Sr 4.7 per nm² at 2.97 Å, Cl–Ta 4.7 per nm² at 3.09 Å, Tl–Sr 2.3 per nm² at 3.28 Å", "structure": {"cell_A": [[5.608, 0.0, 0.0], [0.0, 7.622, 0.0], [0.0, 0.0, 53.76]], "symbols": "O O Sr O Ta Ta O O O O O O Ta Ta O Sr O O O O Sr O Ta Ta O O O O O O Ta Ta O Sr O O O O Sr O Ta Ta O O O O O O Ta Ta O Sr O O O O Sr O Ta Ta O O O O O O Ta Ta O Sr O O Tl Cl Tl Cl Tl Cl Tl Cl Tl Cl Tl Cl Tl Cl Tl Cl Tl Cl Tl Cl Tl Cl Tl Cl Tl Cl Tl Cl", "substrate_atoms": 72, "positions_from_the_learned_potential_A": [[3.25, 0.17, 7.21], [3.26, 3.65, 7.21], [4.84, 1.91, 7.6], [1.99, 5.72, 8.66], [2.43, 7.59, 8.8], [2.44, 3.85, 8.8], [2.75, 1.91, 9.17], [0.53, 3.45, 9.18], [0.52, 0.36, 9.18], [3.59, 4.26, 10.27], [3.59, 7.18, 10.27], [0.25, 5.72, 10.93], [5.37, 0.01, 10.94], [5.37, 3.79, 10.94], [4.87, 1.91, 11.11], [2.58, 5.72, 12.14], [1.22, 0.27, 12.24], [1.22, 3.55, 12.24], [4.38, 7.36, 12.77], [4.38, 4.08, 12.77], [3.02, 1.91, 12.94], [0.79, 5.72, 13.94], [0.21, 7.59, 14.08], [0.21, 3.84, 14.08], [5.43, 1.91, 14.12], [2.02, 3.43, 14.85], [2.02, 0.38, 14.85], [4.83, 4.19, 15.67], [4.83, 7.24, 15.67], [2.62, 5.72, 16.39], [3.02, 0.03, 16.44], [3.02, 3.78, 16.44], [3.59, 1.91, 16.58], [0.21, 5.72, 17.58], [1.58, 0.26, 17.75], [1.58, 3.55, 17.75], [4.03, 7.36, 18.28], [4.03, 4.08, 18.28], [5.39, 1.91, 18.45], [2.01, 5.72, 19.44], [2.59, 7.59, 19.58], [2.59, 3.84, 19.58], [2.99, 1.91, 19.63], [0.78, 3.43, 20.35], [0.78, 0.38, 20.35], [3.59, 4.19, 21.17], [3.59, 7.24, 21.17], [0.18, 5.72, 21.9], [5.4, 0.03, 21.94], [5.4, 3.78, 21.94], [4.82, 1.91, 22.08], [2.59, 5.72, 23.08], [1.22, 0.26, 23.25], [1.22, 3.55, 23.25], [4.37, 7.35, 23.78], [4.37, 4.08, 23.78], [3.0, 1.9, 23.93], [0.77, 5.72, 25.0], [0.17, 7.6, 25.09], [0.17, 3.84, 25.09], [5.47, 1.9, 25.06], [2.05, 3.48, 25.84], [2.05, 0.32, 25.84], [4.83, 4.06, 26.69], [4.83, 7.37, 26.69], [3.06, 5.71, 27.7], [2.92, 0.08, 27.48], [2.92, 3.73, 27.47], [3.46, 1.9, 27.79], [0.06, 5.71, 28.36], [1.52, 0.06, 28.65], [1.52, 3.75, 28.65], [1.9, 5.69, 46.55], [4.66, 7.62, 46.5], [4.69, 5.71, 43.98], [1.88, 7.62, 44.04], [1.88, 5.71, 41.23], [4.69, 7.61, 41.23], [4.69, 5.71, 38.6], [1.88, 7.61, 38.6], [1.88, 5.71, 35.97], [4.69, 7.61, 35.97], [4.82, 5.7, 33.47], [1.89, 7.6, 33.4], [2.09, 5.71, 30.93], [4.31, 7.55, 30.26], [1.9, 1.88, 46.55], [4.66, 3.81, 46.5], [4.69, 1.9, 43.98], [1.88, 3.81, 44.04], [1.88, 1.9, 41.23], [4.69, 3.8, 41.23], [4.69, 1.9, 38.6], [1.88, 3.8, 38.6], [1.88, 1.9, 35.97], [4.69, 3.8, 35.97], [4.45, 1.89, 33.0], [1.9, 3.82, 33.4], [1.34, 1.9, 30.34], [4.31, 3.88, 30.26]], "relaxed_positions_A": [[3.25, 0.17, 7.21], [3.26, 3.65, 7.21], [4.84, 1.91, 7.6], [1.99, 5.72, 8.66], [2.43, 7.59, 8.8], [2.44, 3.85, 8.8], [2.75, 1.91, 9.17], [0.53, 3.45, 9.18], [0.52, 0.36, 9.18], [3.59, 4.26, 10.27], [3.59, 7.18, 10.27], [0.25, 5.72, 10.93], [5.37, 0.01, 10.94], [5.37, 3.79, 10.94], [4.87, 1.91, 11.11], [2.58, 5.72, 12.14], [1.22, 0.27, 12.24], [1.22, 3.55, 12.24], [4.38, 7.36, 12.77], [4.38, 4.08, 12.77], [3.02, 1.91, 12.94], [0.79, 5.72, 13.94], [0.21, 7.59, 14.08], [0.21, 3.84, 14.08], [5.43, 1.91, 14.12], [2.02, 3.43, 14.85], [2.02, 0.38, 14.85], [4.83, 4.19, 15.67], [4.83, 7.24, 15.67], [2.62, 5.72, 16.39], [3.02, 0.03, 16.44], [3.02, 3.78, 16.44], [3.59, 1.91, 16.58], [0.21, 5.72, 17.58], [1.58, 0.26, 17.75], [1.58, 3.55, 17.75], [4.03, 7.36, 18.28], [4.03, 4.08, 18.28], [5.39, 1.91, 18.45], [2.01, 5.72, 19.44], [2.59, 7.59, 19.58], [2.59, 3.84, 19.58], [2.99, 1.91, 19.63], [0.78, 3.43, 20.35], [0.78, 0.38, 20.35], [3.59, 4.19, 21.17], [3.59, 7.24, 21.17], [0.18, 5.72, 21.9], [5.4, 0.03, 21.94], [5.4, 3.78, 21.94], [4.82, 1.91, 22.08], [2.59, 5.72, 23.08], [1.22, 0.26, 23.25], [1.22, 3.55, 23.25], [4.38, 7.35, 23.78], [4.38, 4.08, 23.78], [3.0, 1.91, 23.93], [0.77, 5.72, 25.0], [0.18, 7.6, 25.09], [0.18, 3.84, 25.09], [5.46, 1.91, 25.08], [2.06, 3.48, 25.85], [2.06, 0.33, 25.85], [4.83, 4.07, 26.68], [4.83, 7.36, 26.68], [3.05, 5.71, 27.71], [2.93, 0.08, 27.48], [2.93, 3.72, 27.48], [3.47, 1.9, 27.79], [0.07, 5.71, 28.35], [1.52, 0.07, 28.64], [1.52, 3.73, 28.64], [1.91, 5.69, 46.49], [4.67, 7.62, 46.44], [4.71, 5.71, 43.92], [1.89, 7.62, 43.98], [1.9, 5.71, 41.17], [4.7, 7.62, 41.17], [4.7, 5.71, 38.54], [1.9, 7.62, 38.54], [1.9, 5.71, 35.9], [4.7, 7.62, 35.9], [4.82, 5.7, 33.45], [1.91, 7.61, 33.38], [2.1, 5.71, 30.93], [4.31, 7.55, 30.24], [1.91, 1.88, 46.49], [4.67, 3.81, 46.44], [4.71, 1.9, 43.92], [1.89, 3.81, 43.98], [1.9, 1.9, 41.17], [4.7, 3.81, 41.17], [4.7, 1.9, 38.54], [1.9, 3.81, 38.54], [1.9, 1.9, 35.9], [4.7, 3.81, 35.9], [4.45, 1.89, 32.99], [1.91, 3.81, 33.38], [1.31, 1.9, 30.33], [4.31, 3.88, 30.24]], "largest_force_eV_per_A": 0.045}, "notes_on_the_results": {"warnings": ["The comparison with measurements had no search of the whole zone, and took every spin–orbit shift from r²SCAN, so it doesn't test how the edges of TlCl are found here."]}, "run_times": ["structure search with the learned potential PET-MAD and D3 (100 atoms): 322 s on 16 vCPUs (AMD EPYC).", "r²SCAN+rVV10 potentials and edges of a bulk crystal in our DFT code, 2 runs (2 to 36 atoms): 4 to 10 s each on 16 vCPUs (AMD EPYC).", "HSE06 band edges of a bulk crystal in our DFT code (36 atoms): 20 s on 60 vCPUs (AMD EPYC).", "HSE06 band edges of a bulk crystal in our DFT code (2 atoms): 4 s on 16 vCPUs (AMD EPYC).", "r²SCAN+rVV10 relaxation of a slab in our DFT code, 3 runs (28 to 100 atoms): 41 to 297 s each on 16 vCPUs (AMD EPYC, Intel Xeon).", "r²SCAN+rVV10 single point of a slab in our DFT code, 3 runs (28 to 100 atoms): 30 to 184 s each on 16 vCPUs (Intel Xeon).", "HSE06 band edges of SrTa₂O₆, at listed points and over the zone, in our DFT code (36 atoms): 42 s on 16 vCPUs (Intel Xeon).", "HSE06 band edges of TlCl, at listed points and over the zone, in our DFT code (2 atoms): 6 s on 16 vCPUs (AMD EPYC).", "HSE06 band edges of TlCl over the zone, without and with spin–orbit coupling, each started from r²SCAN, in our DFT code (2 atoms): 19 s on 16 vCPUs (Intel Xeon)."]}